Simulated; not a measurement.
{"reaction": "MoHCp(CO)2 + NH3 → MoH2(NH2)Cp(CO)2", "what": "Oxidative addition in the gas: the metal inserts into the N–H bond of NH3.", "abbreviations": {"Cp": "cyclopentadienyl, C5H5"}, "about": "One reaction of two uncharged molecules in the gas. The first is a precursor for atomic layer or chemical vapour deposition, a fragment of one or the product of its earlier exchanges, and the other a co-reactant, etchant, by-product or radical that it may meet. Such reactions run where doses overlap, and are only analogues of those on a surface. The reaction was listed by rule, so the same pair may react faster in another way, and its molecules may never have been made. Each is taken as a monomer, though some, such as BH3 and many of Al's, dimerise. Formulas show which atoms are joined, and no multiple bonds.", "method": {"program": "PySCF 2.15.1, in Gaussian basis sets with density fitting. Elements beyond Kr have scalar-relativistic core potentials, and lighter ones no relativity.", "search": "The learned potential OrbMol-v2 searched each molecule's shapes, conformers and spins. It sought the path from random guesses with the bonds half made, and by drawing the free molecules together, and followed each saddle down on both sides. Isomers of one complex are taken to interconvert freely.", "structures": "The lowest few forms of each molecule and the lowest path's saddles were relaxed in ωB97X-D3(BJ), in def2-TZVP with def2-SVP on C and H. So were that path's intermediates, and the reactants' complex and the deepest one where the potential binds them by over 34 kJ/mol, in one whole spin. That functional also gave the harmonic vibrations (by finite differences), the dipoles, the Mayer bond orders and the Hirshfeld charges, whose free atoms are spherical, spin-restricted Hartree–Fock ones.", "energies": "Single points on those structures in def2-TZVPD, with no counterpoise correction. ωB97M-V is the main method, and each molecule has the spin that is lowest in it. Open shells are unrestricted, and so is a singlet saddle, pair's complex or molecule with a partly filled d shell, where ωB97X-D3(BJ) finds that lower. Those states were tested for stability only in that functional, from which the others start. The d⁰ molecules of Cr, Ru and Os were tested too, unless a doubt says otherwise, but are taken as open shells only where all four functionals prefer that by 8 kJ/mol or more, since exact exchange favours it. Other singlet molecules are restricted and untested. r²SCAN has no exact exchange, and usually puts barriers too low. Spin–orbit coupling is left out, but for the levels of free O, OH and halogen atoms, which are from separate first-order PBE0 runs in our DFT code.", "thermal_terms": "Ideal gases at 1 bar, of rigid rotors with unscaled harmonic vibrations, each in one conformer. The entropy of modes under about 100 cm⁻¹ is damped by Grimme's formula. All the methods share these terms.", "rates": "Transition-state theory from the free reactants over each saddle, with Eckart's tunnelling. That is in series with their meeting, as hard spheres 5 Å across, and with the products' parting, by detailed balance with such a meeting (or for a single product, with its falling apart at kT/h). They're forward rates, in the limit of high pressure, with any complex in a steady state. An error of 10 kJ/mol changes one eightfold at 300 °C. The shared entropies' error can be tenfold too, and isn't in the spread."}, "known_errors": ["Against measurements on small molecules, ωB97M-V missed three of our five marks. Its reaction enthalpies are off by 7 kJ/mol on average (8%) in 27 cases with no transition metal, which passed, and by 20 (24%) in 14 with one, which missed. Its 16 rates of abstraction are off threefold on average, which passed. Its 12 other rates are off twentyfold, and their changes between like cases by 106%, which missed. The worst are its only two of transition metals: Ti(NMe2)4 with NH3 is ten million times too slow, for no known reason, and Fe(CO)4 with H2, which changes spin, 20,000 times too fast. Its 20 activation energies are off by 7 kJ/mol (42%), which missed. In that order CCSD(T), which lacks that Ti case, is off by 6%, 16%, elevenfold, eightfold and 21%. Four more cases have no calculated rate. Nearly all the rates are of silanes and germanes, and none is of Mo, W, Ru, Rh or Ir, nor of an exchange between centres, a silylation, an addition to an oxo or a transfer of O.", "In 47 random cases with a rate, most of them small, a separate search from other random starts gave one over ten times higher in 1 (2%), by 300,000 times, and over ten times lower in 2.", "DFT refines only the potential's lowest saddle for a stage, unless that fails. "], "molecules": {"MoHCp(CO)2": {"spin": "singlet", "other_spins_over_it_kJ_mol": {"triplet": {"ωB97M-V": 9.6, "PW6B95-D3(BJ)": 25.3, "PBE0-D3(BJ)": 18.6, "r²SCAN-D4": 17.5}}, "charges_e": ["Mo +0.36"], "dipole_D": 3.51, "symmetry_number": 1}, "NH3": {"spin": "singlet", "reacting_bonds": ["N–H 1.01 Å, order 1.00"], "charges_e": ["N -0.33"], "dipole_D": 1.7, "symmetry_number": 3}, "MoH2(NH2)Cp(CO)2": {"spin": "singlet", "reacting_bonds": ["Mo–N 2.10 Å, order 0.99", "Mo–H 1.68 Å, order 0.85"], "charges_e": ["Mo +0.40"], "dipole_D": 2.3, "symmetry_number": 1}}, "the_parted_bond_in_the_product": "N–H 2.39 Å, order 0.02", "reaction_enthalpy_at_298_K_kJ_mol": {"ωB97M-V": -13.3, "PW6B95-D3(BJ)": -6.0, "PBE0-D3(BJ)": -11.7, "r²SCAN-D4": -23.6, "range": "17.6 kJ/mol, 129% of their mean size", "signs": "agree"}, "of_which_zero_point_kJ_mol": 1.2, "reaction_entropy_at_298_K_J_mol_K": -152.3, "ωB97M-V_reaction_free_energy_at_1_bar_kJ_mol": {"100 °C": 43.5, "200 °C": 58.4, "300 °C": 73.1, "400 °C": 87.4}, "paths": [{"whole_spin": "singlet", "tries": 240, "path": "The lowest found. A lower one may exist.", "stages": [{"saddle_between": "the reactants' complex and the product, by descents on the potential, whose saddle is like this one", "imaginary_mode_cm-1": "1086i", "enthalpy_over_the_free_reactants_at_298_K_kJ_mol": {"ωB97M-V": 26.9, "PW6B95-D3(BJ)": 28.1, "PBE0-D3(BJ)": 18.7, "r²SCAN-D4": 6.3, "range": "21.8 kJ/mol, 109% of their mean size", "signs": "agree"}, "of_which_zero_point_kJ_mol": -2.6, "entropy_at_298_K_J_mol_K": -155.5, "parting": ["N–H 1.64 Å, order 0.28"], "forming": ["Mo–N 2.16 Å, order 0.71", "Mo–H 1.71 Å, order 0.56"], "charge_on_the_first_reactants_atoms_e": 0.14, "structure_Å": "Mo 0.00 0.00 0.00; C -2.21 0.67 0.64; H -2.34 1.26 1.55; C -1.93 1.20 -0.64; H -1.91 2.25 -0.91; C -1.71 0.09 -1.52; H -1.51 0.16 -2.59; C -1.84 -1.11 -0.77; H -1.78 -2.13 -1.16; C -2.14 -0.74 0.58; H -2.32 -1.42 1.41; C 0.80 -1.62 0.85; O 1.25 -2.57 1.30; C 1.17 -0.46 -1.54; O 1.83 -0.69 -2.44; H 0.79 1.39 -0.56; N 0.58 1.03 1.81; H 1.02 1.94 1.73; H 1.04 0.53 2.56; H 1.53 0.35 0.67"}], "lowest_complexes_found": [{"what": "the reactants' complex", "enthalpy_over_the_free_reactants_at_298_K_kJ_mol": {"ωB97M-V": -124.3, "PW6B95-D3(BJ)": -119.6, "PBE0-D3(BJ)": -127.8, "r²SCAN-D4": -128.8, "range": "9.2 kJ/mol, 7% of their mean size", "signs": "agree"}, "entropy_at_298_K_J_mol_K": -144.7, "parting": ["N–H 1.01 Å, order 0.97"], "forming": ["Mo–N 2.28 Å, order 0.40", "Mo–H 2.76 Å, order 0.00"], "charge_on_the_first_reactants_atoms_e": -0.23}]}], "rates": {"°C": [100, 200, 300, 400], "log10_rate_constant_cm3_per_molecule_and_s": {"ωB97M-V": [-17.9, -17.1, -16.4, -15.9], "PW6B95-D3(BJ)": [-18.1, -17.2, -16.5, -16.0], "PBE0-D3(BJ)": [-16.8, -16.1, -15.7, -15.3], "r²SCAN-D4": [-15.1, -14.8, -14.5, -14.3], "range": [3.0, 2.4, 2.0, 1.7]}, "ωB97M-V_log10_chance_per_collision": [-8.7, -7.9, -7.3, -6.8], "ωB97M-V_limited_at_300_°C_by": "a saddle", "ωB97M-V_tunnelling_factor_at_the_highest_saddle": [2.2, 1.7, 1.4, 1.3]}, "doubts": ["A single product has to lose its energy in collisions, so at a reactor's low pressure the rate can be far lower, or the product may fall apart in another way.", "Some of these results are doubtful; see the notes after them."], "notes_on_the_results": {"doubts": ["In ωB97X-D3(BJ) MoH2(NH2)Cp(CO)2 has a singlet form at least 10 kJ/mol lower, in which a new H–H bond has formed, so it may not last.", "At 100 °C and 1 bar a complex's free energy in ωB97M-V is 70 kJ/mol under both the free reactants' and the products'. So once collisions have cooled it the pair can be held there, and the products may come far more slowly than this rate, which counts only free reactants."]}, "run_times": ["search over shapes, conformers and spins, with the learned potential OrbMol-v2, 3 runs (4 to 20 atoms): 12 to 172 s each on 4 vCPUs (AMD EPYC).", "ωB97X-D3(BJ) relaxations and vibrations, and single points in four functionals, in PySCF, 2 runs (16 to 20 atoms): 4,878 to 6,035 s each on 8 vCPUs (AMD EPYC).", "ωB97X-D3(BJ) relaxations and vibrations, and single points in four functionals, in PySCF (4 atoms): 16 s on 4 vCPUs (AMD EPYC).", "search for a reaction's path, with the learned potential OrbMol-v2, 3 runs (20 atoms): 344 to 897 s each on 16 vCPUs (AMD EPYC, Intel Xeon).", "ωB97X-D3(BJ) saddle search and vibrations, and single points in four functionals, in PySCF (20 atoms): 2,806 s on 8 vCPUs (AMD EPYC).", "ωB97X-D3(BJ) relaxation of a complex, its vibrations, and single points in four functionals, in PySCF (20 atoms): 4,043 s on 8 vCPUs (AMD EPYC)."]}